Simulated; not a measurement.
{"series": "On NiCl₂(10-14), one Ni atom takes one PF₃ after another", "what_changes": "their number", "about": "These values are gathered from the members' own records, and the series may have further members that aren't given here. A pair of members is compared in the methods that have both. The methods disagree on it if two put it in opposite orders, each by more than any stated margin, and it's otherwise too close to tell if one is within that margin. Signs are counted likewise. A percentage is null where the mean size is within the margin. Agreement between methods doesn't show that they're right.", "quantities": [{"quantity": "the energy to take up the last ligand, in eV", "methods_and_checks": ["A model of a step in thermal atomic layer etching. Materials and reagents are varied systematically, so this pair needn't be a known or workable etch. Each value is the energy of its equation's right side less the left, so a large positive one is a very unfavourable step. What isn't in square brackets is a gas. Each gas is the one written molecule, though some would condense or form dimers, as those of Al and Ga do strongly. Plane-wave PAW DFT, with no zero-point terms. Learned potentials proposed the structures, r²SCAN+rVV10 converged them, and any other method is a single point on those. RPBE has no dispersion term, so can put a state that dispersion binds, as it does a large adsorbed molecule, far too high. This sort of step hasn't been checked against measurements on surfaces. With two or more ligands on the atom, one search alone can miss a far lower form. "], "members": [{"member": "1", "note": "[surface] + PF₃ → [Ni with 1 PF₃].", "r²SCAN+rVV10": -0.83, "HSE06-D3(BJ)": -0.65, "rev-vdW-DF2": -0.69, "RPBE": -0.14, "ωB97M-V": -0.57}, {"member": "2", "note": "[Ni with 1 PF₃] + PF₃ → [Ni with 2 PF₃]. With 2 PF₃, a form with a ligand on a neighbouring atom may lie lower. In r²SCAN+rVV10 another spin of the surface lies within 0.3 eV, which the other methods didn't calculate and may prefer. With 2 PF₃, 1 of the surface's own Cl has gone to a new site, and that state's energy includes this, on which the methods can differ much. In r²SCAN+rVV10 the last PF₃'s uptake costs energy. Only forms that hold it on this Ni atom were counted, so that state may be a forced one, whose energy includes the cost of opening the site, or a lower form was missed. The bonds that tie the atom to the surface fall from 5 to 4.", "r²SCAN+rVV10": 0.29, "HSE06-D3(BJ)": 0.54, "rev-vdW-DF2": 0.5, "RPBE": 1.05, "ωB97M-V": 0.61}], "agreement": {"margin": 0.03, "all methods but RPBE": {"on_each_member's_sign": {"agree": 2, "disagree": 0}, "on_each_pair's_order": {"agree": 1, "disagree": 0}}, "all methods": {"on_each_member's_sign": {"agree": 2, "disagree": 0}, "on_each_pair's_order": {"agree": 1, "disagree": 0}}, "HSE06-D3(BJ) against r²SCAN+rVV10": {"on_each_member's_sign": {"agree": 2, "disagree": 0}, "on_each_pair's_order": {"agree": 1, "disagree": 0}, "mean_difference": 0.215, "mean_absolute_difference_as_percent_of_the_mean_size": 38.4, "mean_absolute_difference_in_changes_between_members_as_percent_of_their_mean_size": 6.3}, "rev-vdW-DF2 against r²SCAN+rVV10": {"on_each_member's_sign": {"agree": 2, "disagree": 0}, "on_each_pair's_order": {"agree": 1, "disagree": 0}, "mean_difference": 0.175, "mean_absolute_difference_as_percent_of_the_mean_size": 31.3, "mean_absolute_difference_in_changes_between_members_as_percent_of_their_mean_size": 6.3}, "ωB97M-V against r²SCAN+rVV10": {"on_each_member's_sign": {"agree": 2, "disagree": 0}, "on_each_pair's_order": {"agree": 1, "disagree": 0}, "mean_difference": 0.29, "mean_absolute_difference_as_percent_of_the_mean_size": 51.8, "mean_absolute_difference_in_changes_between_members_as_percent_of_their_mean_size": 5.4}, "RPBE against r²SCAN+rVV10": {"on_each_member's_sign": {"agree": 2, "disagree": 0}, "on_each_pair's_order": {"agree": 1, "disagree": 0}, "mean_difference": 0.725, "mean_absolute_difference_as_percent_of_the_mean_size": 129.5, "mean_absolute_difference_in_changes_between_members_as_percent_of_their_mean_size": 6.3}}}, {"quantity": "the energy for the atom to leave with its ligands, in eV", "methods_and_checks": ["A model of a step in thermal atomic layer etching. Materials and reagents are varied systematically, so this pair needn't be a known or workable etch. Each value is the energy of its equation's right side less the left, so a large positive one is a very unfavourable step. What isn't in square brackets is a gas. Each gas is the one written molecule, though some would condense or form dimers, as those of Al and Ga do strongly. Plane-wave PAW DFT, with no zero-point terms. Learned potentials proposed the structures, r²SCAN+rVV10 converged them, and any other method is a single point on those. RPBE has no dispersion term, so can put a state that dispersion binds, as it does a large adsorbed molecule, far too high. This sort of step hasn't been checked against measurements on surfaces. With two or more ligands on the atom, one search alone can miss a far lower form. "], "members": [{"member": "1", "note": "[Ni with 1 PF₃] → [vacancy] + NiCl₂(PF₃). In r²SCAN+rVV10 another spin of NiCl₂(PF₃) lies within 0.3 eV, which the other methods didn't calculate and may prefer. rev-vdW-DF2 is less sure here.", "r²SCAN+rVV10": 3.43, "HSE06-D3(BJ)": 3.38, "rev-vdW-DF2": 2.81, "RPBE": 1.15, "ωB97M-V": 3.58}, {"member": "2", "note": "[Ni with 2 PF₃] → [vacancy] + NiCl₂(PF₃)₂. With 2 PF₃, a form with a ligand on a neighbouring atom may lie lower. In r²SCAN+rVV10 another spin of the surface lies within 0.3 eV, which the other methods didn't calculate and may prefer. With 2 PF₃, 1 of the surface's own Cl has gone to a new site, and that state's energy includes this, on which the methods can differ much. In r²SCAN+rVV10 the last PF₃'s uptake costs energy. Only forms that hold it on this Ni atom were counted, so that state may be a forced one, whose energy includes the cost of opening the site, or a lower form was missed. The bonds that tie the atom to the surface fall from 5 to 4. The Ni ion's spin changes, on which methods differ much.", "r²SCAN+rVV10": 1.98, "HSE06-D3(BJ)": 2.01, "rev-vdW-DF2": 1.08, "RPBE": -0.58, "ωB97M-V": 2.21}], "agreement": {"margin": 0.03, "all methods but RPBE": {"on_each_member's_sign": {"agree": 2, "disagree": 0}, "on_each_pair's_order": {"agree": 1, "disagree": 0}}, "all methods": {"on_each_member's_sign": {"agree": 1, "disagree": 1}, "on_each_pair's_order": {"agree": 1, "disagree": 0}}, "HSE06-D3(BJ) against r²SCAN+rVV10": {"on_each_member's_sign": {"agree": 2, "disagree": 0}, "on_each_pair's_order": {"agree": 1, "disagree": 0}, "mean_difference": -0.01, "mean_absolute_difference_as_percent_of_the_mean_size": 1.5, "mean_absolute_difference_in_changes_between_members_as_percent_of_their_mean_size": 5.5}, "rev-vdW-DF2 against r²SCAN+rVV10": {"on_each_member's_sign": {"agree": 2, "disagree": 0}, "on_each_pair's_order": {"agree": 1, "disagree": 0}, "mean_difference": -0.76, "mean_absolute_difference_as_percent_of_the_mean_size": 28.1, "mean_absolute_difference_in_changes_between_members_as_percent_of_their_mean_size": 19.3}, "ωB97M-V against r²SCAN+rVV10": {"on_each_member's_sign": {"agree": 2, "disagree": 0}, "on_each_pair's_order": {"agree": 1, "disagree": 0}, "mean_difference": 0.19, "mean_absolute_difference_as_percent_of_the_mean_size": 7.0, "mean_absolute_difference_in_changes_between_members_as_percent_of_their_mean_size": 5.5}, "RPBE against r²SCAN+rVV10": {"on_each_member's_sign": {"agree": 1, "disagree": 1}, "on_each_pair's_order": {"agree": 1, "disagree": 0}, "mean_difference": -2.42, "mean_absolute_difference_as_percent_of_the_mean_size": 89.5, "mean_absolute_difference_in_changes_between_members_as_percent_of_their_mean_size": 19.3}}}, {"quantity": "the energy of the whole removal from this site, in eV", "methods_and_checks": ["A model of a step in thermal atomic layer etching. Materials and reagents are varied systematically, so this pair needn't be a known or workable etch. Each value is the energy of its equation's right side less the left, so a large positive one is a very unfavourable step. What isn't in square brackets is a gas. Each gas is the one written molecule, though some would condense or form dimers, as those of Al and Ga do strongly. Plane-wave PAW DFT, with no zero-point terms. Learned potentials proposed the structures, r²SCAN+rVV10 converged them, and any other method is a single point on those. RPBE has no dispersion term, so can put a state that dispersion binds, as it does a large adsorbed molecule, far too high. This sort of step hasn't been checked against measurements on surfaces. With two or more ligands on the atom, one search alone can miss a far lower form. "], "members": [{"member": "1", "note": "[surface] + PF₃ → [vacancy] + NiCl₂(PF₃). In r²SCAN+rVV10 another spin of NiCl₂(PF₃) lies within 0.3 eV, which the other methods didn't calculate and may prefer. rev-vdW-DF2 is less sure here.", "r²SCAN+rVV10": 2.61, "HSE06-D3(BJ)": 2.72, "rev-vdW-DF2": 2.12, "RPBE": 1.01, "ωB97M-V": 3.01}, {"member": "2", "note": "[surface] + 2 PF₃ → [vacancy] + NiCl₂(PF₃)₂. The Ni ion's spin changes, on which methods differ much.", "r²SCAN+rVV10": 1.45, "HSE06-D3(BJ)": 1.9, "rev-vdW-DF2": 0.88, "RPBE": 0.32, "ωB97M-V": 2.25}], "agreement": {"margin": 0.03, "all methods but RPBE": {"on_each_member's_sign": {"agree": 2, "disagree": 0}, "on_each_pair's_order": {"agree": 1, "disagree": 0}}, "all methods": {"on_each_member's_sign": {"agree": 2, "disagree": 0}, "on_each_pair's_order": {"agree": 1, "disagree": 0}}, "HSE06-D3(BJ) against r²SCAN+rVV10": {"on_each_member's_sign": {"agree": 2, "disagree": 0}, "on_each_pair's_order": {"agree": 1, "disagree": 0}, "mean_difference": 0.28, "mean_absolute_difference_as_percent_of_the_mean_size": 13.8, "mean_absolute_difference_in_changes_between_members_as_percent_of_their_mean_size": 29.3}, "rev-vdW-DF2 against r²SCAN+rVV10": {"on_each_member's_sign": {"agree": 2, "disagree": 0}, "on_each_pair's_order": {"agree": 1, "disagree": 0}, "mean_difference": -0.53, "mean_absolute_difference_as_percent_of_the_mean_size": 26.1, "mean_absolute_difference_in_changes_between_members_as_percent_of_their_mean_size": 6.9}, "ωB97M-V against r²SCAN+rVV10": {"on_each_member's_sign": {"agree": 2, "disagree": 0}, "on_each_pair's_order": {"agree": 1, "disagree": 0}, "mean_difference": 0.6, "mean_absolute_difference_as_percent_of_the_mean_size": 29.6, "mean_absolute_difference_in_changes_between_members_as_percent_of_their_mean_size": 34.5}, "RPBE against r²SCAN+rVV10": {"on_each_member's_sign": {"agree": 2, "disagree": 0}, "on_each_pair's_order": {"agree": 1, "disagree": 0}, "mean_difference": -1.36, "mean_absolute_difference_as_percent_of_the_mean_size": 67.2, "mean_absolute_difference_in_changes_between_members_as_percent_of_their_mean_size": 40.5}}}, {"quantity": "the energy of the whole removal from the bulk crystal, in eV", "methods_and_checks": ["A model of a step in thermal atomic layer etching. Materials and reagents are varied systematically, so this pair needn't be a known or workable etch. Each value is the energy of its equation's right side less the left, so a large positive one is a very unfavourable step. What isn't in square brackets is a gas. Each gas is the one written molecule, though some would condense or form dimers, as those of Al and Ga do strongly. Plane-wave PAW DFT, with no zero-point terms. Learned potentials proposed the structures, r²SCAN+rVV10 converged them, and any other method is a single point on those. RPBE has no dispersion term, so can put a state that dispersion binds, as it does a large adsorbed molecule, far too high. This sort of step hasn't been checked against measurements on surfaces. With two or more ligands on the atom, one search alone can miss a far lower form. "], "members": [{"member": "1", "note": "[Ni's share of the crystal] + PF₃ → NiCl₂(PF₃). In r²SCAN+rVV10 another spin of NiCl₂(PF₃) lies within 0.3 eV, which the other methods didn't calculate and may prefer. rev-vdW-DF2 is less sure here.", "r²SCAN+rVV10": 1.8, "HSE06-D3(BJ)": 1.98, "rev-vdW-DF2": 1.4, "RPBE": 0.51, "ωB97M-V": 2.17}, {"member": "2", "note": "[Ni's share of the crystal] + 2 PF₃ → NiCl₂(PF₃)₂. The Ni ion's spin changes, on which methods differ much.", "r²SCAN+rVV10": 0.64, "HSE06-D3(BJ)": 1.16, "rev-vdW-DF2": 0.17, "RPBE": -0.18, "ωB97M-V": 1.4}], "agreement": {"margin": 0.03, "all methods but RPBE": {"on_each_member's_sign": {"agree": 2, "disagree": 0}, "on_each_pair's_order": {"agree": 1, "disagree": 0}}, "all methods": {"on_each_member's_sign": {"agree": 1, "disagree": 1}, "on_each_pair's_order": {"agree": 1, "disagree": 0}}, "HSE06-D3(BJ) against r²SCAN+rVV10": {"on_each_member's_sign": {"agree": 2, "disagree": 0}, "on_each_pair's_order": {"agree": 1, "disagree": 0}, "mean_difference": 0.35, "mean_absolute_difference_as_percent_of_the_mean_size": 28.7, "mean_absolute_difference_in_changes_between_members_as_percent_of_their_mean_size": 29.3}, "rev-vdW-DF2 against r²SCAN+rVV10": {"on_each_member's_sign": {"agree": 2, "disagree": 0}, "on_each_pair's_order": {"agree": 1, "disagree": 0}, "mean_difference": -0.435, "mean_absolute_difference_as_percent_of_the_mean_size": 35.7, "mean_absolute_difference_in_changes_between_members_as_percent_of_their_mean_size": 6.0}, "ωB97M-V against r²SCAN+rVV10": {"on_each_member's_sign": {"agree": 2, "disagree": 0}, "on_each_pair's_order": {"agree": 1, "disagree": 0}, "mean_difference": 0.565, "mean_absolute_difference_as_percent_of_the_mean_size": 46.3, "mean_absolute_difference_in_changes_between_members_as_percent_of_their_mean_size": 33.6}, "RPBE against r²SCAN+rVV10": {"on_each_member's_sign": {"agree": 1, "disagree": 1}, "on_each_pair's_order": {"agree": 1, "disagree": 0}, "mean_difference": -1.06, "mean_absolute_difference_as_percent_of_the_mean_size": 86.5, "mean_absolute_difference_in_changes_between_members_as_percent_of_their_mean_size": 40.5}}}]}